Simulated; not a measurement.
{"formula": "TiV3B4", "space_group": "Pmm2", "property": "plasma frequency and Fermi velocity", "method": {"name": "r²SCAN", "program": "The DFT code and BoltzTraP2 26.3.1", "known_error": "In our tests on 28 metals, its plasma frequencies missed the measured ones by 13% in the median and were mostly too high, most of all in the magnets Fe and FeSn, at 1.7 and 2.6 times the measured."}, "notes": ["BoltzTraP2 interpolated the bands from 1144 irreducible k-points. The sums over the Fermi surface are at 300 K, without spin–orbit coupling. The plasma frequency is Drude's, unscreened. All electrons are taken to have one mean free path λ, which isn't calculated. Correlations that make electrons heavier are left out."], "values": {"plasma_frequency_eV": 3.43, "rms_fermi_velocity_1e5_m_per_s": 3.75, "resistivity_times_mean_free_path_1e-16_ohm_m2": 16.5, "lowest_plasma_frequency_eV": 2.91, "highest_plasma_frequency_eV": 4.05, "resistivity_times_mean_free_path_along_best_axis_1e-16_ohm_m2": 12.4, "resistivity_times_mean_free_path_along_worst_axis_1e-16_ohm_m2": 22.3}, "structure": {"cell": {"a": 2.982, "b": 3.072, "c": 8.151}, "sites": [["Ti", "1a", 0, 0, 0], ["V", "1b", 0, 0.5, 0.4979], ["V", "1c", 0.5, 0, 0.7003], ["V", "1d", 0.5, 0.5, 0.21], ["B", "1a", 0, 0, 0.2925], ["B", "1b", 0, 0.5, 0.7833], ["B", "1c", 0.5, 0, 0.4149], ["B", "1d", 0.5, 0.5, 0.9032]], "relaxed_in": "r²SCAN", "starting_structure": "a guess, made by putting other elements into another crystal's structure, and relaxing or resizing it with learned potentials"}, "ground_state": {"method": "r²SCAN", "program": "dft", "energy_above_hull_meV_per_atom": 10, "magnetic_order": "none"}, "notes_on_the_results": {"notes": ["The plasma frequency is 4.05 eV along a, 3.24 along b and 2.91 along c, with a root mean square of 3.43. On their own k-mesh, these sums have 0.30 states per eV and atom at the Fermi level.", "The resistivity times λ is 12.4 × 10⁻¹⁶ Ω m² along a, 17.7 along b and 22.3 along c, with a harmonic mean of 16.5."]}, "run_times": {"this_property": ["r²SCAN single point with band energies (8 atoms, 616 k-points, bands at 180 k-points): 17 s on 4 vCPUs (AMD EPYC).", "r²SCAN single point with band energies, 4 runs (8 atoms, 616 k-points): from 9 s (bands at 448 k-points) to 13 s (bands at 1,144 k-points) on 16 vCPUs (AMD EPYC), summing to 42 s.", "BoltzTraP2, band interpolation and Boltzmann transport, 3 runs (8 atoms, 5 bands): from 3 s (180 irreducible k-points) to 10 s (1,144 irreducible k-points) on 4 vCPUs (AMD EPYC), summing to 17 s.", "Together these used 13 vCPU-minutes."]}}